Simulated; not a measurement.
{"series": "added HX (6.8 per nm², or 3 for each (1×1) cell of the unreconstructed face), on bare monoclinic ZrO₂(-111)", "what_changes": "the halogen X", "about": "These values are gathered from the members' own records, and the series may have further members that aren't given here. A pair of members is compared in the methods that have both. The methods disagree on it if two put it in opposite orders, each by more than any stated margin, and it's otherwise too close to tell if one is within that margin. Signs are counted likewise. A percentage is null where the mean size is within the margin. Agreement between methods doesn't show that they're right.", "quantities": [{"quantity": "the mean energy of HX(g) → HX(surface, split or whole), in eV", "methods_and_checks": ["r²SCAN+rVV10, on the lowest structures that a search on learned potentials and DFT's relaxations found. A mean or a change counts from the starting surface. RPBE, rev-vdW-DF2 and HSE06 are single points on the r²SCAN+rVV10 structures and lattice, and of those only rev-vdW-DF2 has dispersion. The cell keeps the untreated lattice, so a modified layer can be strained. Energies have no zero-point, thermal or spin–orbit terms, and none is a barrier. These values haven't been checked against measurements."], "members": [{"member": "F", "note": "Back bonds broken in the cell: 6. Added atoms that lie beneath a neighbour, other than H on N, O or a halogen: 0. Still whole: 0 of the 9 HF. New bonds among the surface's own atoms: 3 Zr–O. Formed, and still on the surface: 3 H₂O (3 bonded to an atom of the surface).", "r²SCAN+rVV10": -1.84, "RPBE": -1.2, "rev-vdW-DF2": -1.63, "HSE06": -1.6}, {"member": "Cl", "note": "Back bonds broken in the cell: 6. Added atoms that lie beneath a neighbour, other than H on N, O or a halogen: 0. Still whole: 0 of the 9 HCl. New bonds among the surface's own atoms: 3 Zr–O. Formed, and still on the surface: 3 H₂O (3 bonded to an atom of the surface).", "r²SCAN+rVV10": -1.51, "RPBE": -0.66, "rev-vdW-DF2": -1.3, "HSE06": -1.21}, {"member": "Br", "note": "Back bonds broken in the cell: 6. Added atoms that lie beneath a neighbour, other than H on N, O or a halogen: 0. Still whole: 0 of the 9 HBr. New bonds among the surface's own atoms: 3 Zr–O. Formed, and still on the surface: 3 H₂O (3 bonded to an atom of the surface).", "r²SCAN+rVV10": -1.47, "RPBE": -0.54, "rev-vdW-DF2": -1.25, "HSE06": -1.13}], "agreement": {"margin": 0.03, "all methods": {"on_each_member's_sign": {"agree": 3, "disagree": 0}, "on_each_pair's_order": {"agree": 3, "disagree": 0}}, "RPBE against r²SCAN+rVV10": {"on_each_member's_sign": {"agree": 3, "disagree": 0}, "on_each_pair's_order": {"agree": 3, "disagree": 0}, "mean_difference": 0.807, "mean_absolute_difference_as_percent_of_the_mean_size": 50.2, "mean_absolute_difference_in_changes_between_members_as_percent_of_their_mean_size": 78.4}, "rev-vdW-DF2 against r²SCAN+rVV10": {"on_each_member's_sign": {"agree": 3, "disagree": 0}, "on_each_pair's_order": {"agree": 3, "disagree": 0}, "mean_difference": 0.213, "mean_absolute_difference_as_percent_of_the_mean_size": 13.3, "mean_absolute_difference_in_changes_between_members_as_percent_of_their_mean_size": 2.7}, "HSE06 against r²SCAN+rVV10": {"on_each_member's_sign": {"agree": 3, "disagree": 0}, "on_each_pair's_order": {"agree": 3, "disagree": 0}, "mean_difference": 0.293, "mean_absolute_difference_as_percent_of_the_mean_size": 18.3, "mean_absolute_difference_in_changes_between_members_as_percent_of_their_mean_size": 27.0}}}, {"quantity": "the rise of the vacuum level over the slab's inside, in eV", "methods_and_checks": ["r²SCAN+rVV10, on the lowest structures that a search on learned potentials and DFT's relaxations found. A mean or a change counts from the starting surface. RPBE, rev-vdW-DF2 and HSE06 are single points on the r²SCAN+rVV10 structures and lattice, and of those only rev-vdW-DF2 has dispersion. The cell keeps the untreated lattice, so a modified layer can be strained. Energies have no zero-point, thermal or spin–orbit terms, and none is a barrier. These values haven't been checked against measurements. A rebuilt layer's shift of levels depends on the structure that its search ended in, which all the methods share. In 76 such layers a second search moved it by a mean 22% (0.24 eV) in r²SCAN+rVV10, and by up to 2 eV, with a change of sign. It moved 78 plain overlayers' shifts by a mean 4%, and seven of those by 0.05 to 0.5 eV."], "members": [{"member": "F", "r²SCAN+rVV10": 0.57, "RPBE": 0.58, "rev-vdW-DF2": 0.49, "HSE06": 0.67}, {"member": "Cl", "r²SCAN+rVV10": 1.62, "RPBE": 1.62, "rev-vdW-DF2": 1.46, "HSE06": 1.67}, {"member": "Br", "r²SCAN+rVV10": 1.64, "RPBE": 1.58, "rev-vdW-DF2": 1.44, "HSE06": 1.68}], "agreement": {"margin": 0.03, "all methods": {"on_each_member's_sign": {"agree": 3, "disagree": 0}, "on_each_pair's_order": {"agree": 2, "disagree": 0, "too_close_to_tell": 1}}, "RPBE against r²SCAN+rVV10": {"on_each_member's_sign": {"agree": 3, "disagree": 0}, "on_each_pair's_order": {"agree": 2, "disagree": 0, "too_close_to_tell": 1}, "mean_difference": -0.0167, "mean_absolute_difference_as_percent_of_the_mean_size": 1.8, "mean_absolute_difference_in_changes_between_members_as_percent_of_their_mean_size": 6.5}, "rev-vdW-DF2 against r²SCAN+rVV10": {"on_each_member's_sign": {"agree": 3, "disagree": 0}, "on_each_pair's_order": {"agree": 2, "disagree": 0, "too_close_to_tell": 1}, "mean_difference": -0.147, "mean_absolute_difference_as_percent_of_the_mean_size": 11.5, "mean_absolute_difference_in_changes_between_members_as_percent_of_their_mean_size": 11.2}, "HSE06 against r²SCAN+rVV10": {"on_each_member's_sign": {"agree": 3, "disagree": 0}, "on_each_pair's_order": {"agree": 2, "disagree": 0, "too_close_to_tell": 1}, "mean_difference": 0.0633, "mean_absolute_difference_as_percent_of_the_mean_size": 5.0, "mean_absolute_difference_in_changes_between_members_as_percent_of_their_mean_size": 5.6}}}, {"quantity": "the energy to take off ZrX₄(g), in eV", "methods_and_checks": ["r²SCAN+rVV10. Each value is one local removal from the lowest structure that a search found, with ligands from within 5 Å. What stays behind was only relaxed, so a value is an upper bound, and can jump by several eV between members with the atom that was within reach and how well its hole heals. All the methods share those structures, so their agreement doesn't make such a jump a trend in etching. None has been checked against a measurement. RPBE, rev-vdW-DF2 and HSE06 are single points on the r²SCAN+rVV10 structures and lattice, and of those only rev-vdW-DF2 has dispersion. The cell keeps the untreated lattice, so a modified layer can be strained. Energies have no zero-point, thermal or spin–orbit terms, and none is a barrier."], "members": [{"member": "F", "note": "Bonds cut: 3 Zr–F and 5 Zr–O. It had 2 of its 4 ligands, and took 2 from other atoms.", "r²SCAN+rVV10": 6.85, "RPBE": 3.54, "rev-vdW-DF2": 5.92, "HSE06": 5.58}, {"member": "Cl", "note": "Bonds cut: 6 Zr–O and 3 Zr–Cl. It had 1 of its 4 ligands, and took 3 from other atoms.", "r²SCAN+rVV10": 5.18, "RPBE": 1.12, "rev-vdW-DF2": 4.45, "HSE06": 3.67}, {"member": "Br", "note": "Bonds cut: 6 Zr–O and 3 Zr–Br. It had 1 of its 4 ligands, and took 3 from other atoms.", "r²SCAN+rVV10": 4.6, "RPBE": 0.17, "rev-vdW-DF2": 3.86, "HSE06": 2.9}], "agreement": {"margin": 0.03, "all methods": {"on_each_member's_sign": {"agree": 3, "disagree": 0}, "on_each_pair's_order": {"agree": 3, "disagree": 0}}, "RPBE against r²SCAN+rVV10": {"on_each_member's_sign": {"agree": 3, "disagree": 0}, "on_each_pair's_order": {"agree": 3, "disagree": 0}, "mean_difference": -3.93, "mean_absolute_difference_as_percent_of_the_mean_size": 71.0, "mean_absolute_difference_in_changes_between_members_as_percent_of_their_mean_size": 49.8}, "rev-vdW-DF2 against r²SCAN+rVV10": {"on_each_member's_sign": {"agree": 3, "disagree": 0}, "on_each_pair's_order": {"agree": 3, "disagree": 0}, "mean_difference": -0.8, "mean_absolute_difference_as_percent_of_the_mean_size": 14.4, "mean_absolute_difference_in_changes_between_members_as_percent_of_their_mean_size": 8.9}, "HSE06 against r²SCAN+rVV10": {"on_each_member's_sign": {"agree": 3, "disagree": 0}, "on_each_pair's_order": {"agree": 3, "disagree": 0}, "mean_difference": -1.49, "mean_absolute_difference_as_percent_of_the_mean_size": 26.9, "mean_absolute_difference_in_changes_between_members_as_percent_of_their_mean_size": 19.1}}}, {"quantity": "the energy to take off H₂O(g), in eV", "methods_and_checks": ["r²SCAN+rVV10. Each value is one local removal from the lowest structure that a search found, with ligands from within 5 Å. What stays behind was only relaxed, so a value is an upper bound, and can jump by several eV between members with the atom that was within reach and how well its hole heals. All the methods share those structures, so their agreement doesn't make such a jump a trend in etching. None has been checked against a measurement. RPBE, rev-vdW-DF2 and HSE06 are single points on the r²SCAN+rVV10 structures and lattice, and of those only rev-vdW-DF2 has dispersion. The cell keeps the untreated lattice, so a modified layer can be strained. Energies have no zero-point, thermal or spin–orbit terms, and none is a barrier."], "members": [{"member": "F", "note": "Bonds cut: 1 Zr–O. It had 2 of its 2 ligands already.", "r²SCAN+rVV10": 1.49, "RPBE": 0.77, "rev-vdW-DF2": 1.32, "HSE06": 1.19}, {"member": "Cl", "note": "Bonds cut: 1 Zr–O. It had 2 of its 2 ligands already.", "r²SCAN+rVV10": 1.33, "RPBE": 0.7, "rev-vdW-DF2": 1.21, "HSE06": 1.09}, {"member": "Br", "note": "Bonds cut: 1 Zr–O. It had 2 of its 2 ligands already.", "r²SCAN+rVV10": 1.11, "RPBE": 0.45, "rev-vdW-DF2": 0.99, "HSE06": 0.85}], "agreement": {"margin": 0.03, "all methods": {"on_each_member's_sign": {"agree": 3, "disagree": 0}, "on_each_pair's_order": {"agree": 3, "disagree": 0}}, "RPBE against r²SCAN+rVV10": {"on_each_member's_sign": {"agree": 3, "disagree": 0}, "on_each_pair's_order": {"agree": 3, "disagree": 0}, "mean_difference": -0.67, "mean_absolute_difference_as_percent_of_the_mean_size": 51.1, "mean_absolute_difference_in_changes_between_members_as_percent_of_their_mean_size": 23.7}, "rev-vdW-DF2 against r²SCAN+rVV10": {"on_each_member's_sign": {"agree": 3, "disagree": 0}, "on_each_pair's_order": {"agree": 3, "disagree": 0}, "mean_difference": -0.137, "mean_absolute_difference_as_percent_of_the_mean_size": 10.4, "mean_absolute_difference_in_changes_between_members_as_percent_of_their_mean_size": 13.2}, "HSE06 against r²SCAN+rVV10": {"on_each_member's_sign": {"agree": 3, "disagree": 0}, "on_each_pair's_order": {"agree": 3, "disagree": 0}, "mean_difference": -0.267, "mean_absolute_difference_as_percent_of_the_mean_size": 20.4, "mean_absolute_difference_in_changes_between_members_as_percent_of_their_mean_size": 15.8}}}]}